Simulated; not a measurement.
{"material": "Pm-3m YZn(110) on Fm-3m MgO(100)", "family": "metals on semiconductors and insulators", "design": {"substrate": "MgO", "film": "YZn", "fit": 1}, "method": "One abrupt interface between two stoichiometric slabs in vacuum, at 0 K, with the film strained to the substrate. The bulk runs that line the slabs up are on that build too, but HSE06's edges are from an earlier one, and keep the places that they have there against the middle of r²SCAN+rVV10's gap. Indices are on the axes of each space group's standard setting. Each crystal was relaxed beforehand in r²SCAN+rVV10 in VASP. The learned potential PET-MAD ranked its faces and endings, and with D3 chose the arrangement, and but for magnetic metals and some other magnets set the film's thinning and inner displacements and each slab's far face, which DFT holds as they are. On earlier builds of our DFT code (PAW, 480 eV, dipole correction), r²SCAN+rVV10 first relaxed up to 6 Å on each side of the interface, and the same atoms of each slab alone, for up to three pairs of endings. The values are those of the pair with the highest work of separation less the cost of its two cuts, which is the potential's less what the bare slabs gain in DFT. Band edges are those of the unstrained bulk crystals in HSE06, plus any spin–orbit shift, lined up by the atoms' potentials in each slab's middle, and followed to the interface along any field there.", "check_against_measurements": {"summary": "The barriers were compared with published measurements on 249 pairs, whatever face was measured and with a pair's two barriers related by its measured gap, and were 0.45 eV off for electrons and 0.53 for holes (root mean square), with the largest misses on wide gaps. Their differences between two substrates under one metal beat predicting none, though for electrons only narrowly without the gaps of over 5 eV, but those between two metals on one substrate didn't: they were 0.44 eV off against 0.38, though 70% of those measured at 0.2 eV or more had the right sign. The works were compared with those of 62 pairs, mostly from liquid drops on ceramics or glass and then raised by 28% (the median by which the solid metals' calculated surface energies exceed their liquids' measured surface tensions), and were 0.76 J/m² too high on average, most of all on nitrides, SiC and diamond, and their differences were worse than predicting none (1.04 against 0.54 J/m²). The dipole is unchecked. Where two metals' barriers were calculated to differ by 0.65 eV or more, the measured difference was typically a third of that, so a ranking of metals is the calculation's, and may not hold in real contacts. The 25 electron barriers that were calculated at 0.6 eV or less, with 1.5 eV or more for holes, were 0.5 eV too low on average. About a fifth of the library was added after this comparison: most of its magnets, ordered alloys and semimetals, every crystal of over 24 atoms, and those with Pr, Nd or a noble gas. Eleven electron barriers with those metals, seven of them Cr's, were then 0.77 eV off, or 0.43 without Cr on BN, which was 2.2 eV too low. Three more were stopped unfinished.", "properties": {"electron barrier": {"bar": "missed, with an error in a change of substrate of 0.63 eV, against a bar of 0.40 and 1.31 for predicting no change", "least_change_taken_as_resolved": "0.65 eV"}, "hole barrier": {"bar": "missed, with an error in a change of substrate of 0.80 eV, against a bar of 0.40 and 1.71 for predicting no change", "least_change_taken_as_resolved": "0.8 eV"}}, "failed": {"a barrier's change between two metals on one substrate": "an error of 0.44 eV, against a bar of 0.40 and 0.38 for predicting no change", "work of separation": "an error in a change of 1.04 J/m², against a bar of 0.45 and 0.54 for predicting no change"}}, "known_limit": "Against measurements of liquid metals on crystals with a gap, this method's works of separation did worse than predicting no change. They are those of ideal, clean faces, and can be many times the measured ones, above all on diamond, SiC and nitrides. Our DFT code often warns that a k-mesh, which is shifted off Γ, lacks the crystal's symmetry. For 107 bulk crystals with that warning, the HSE06 gaps were within 0.1 eV of VASP's. Its effect on the slabs is untested.", "warnings": ["Nothing tests how far the two crystals would react in time, or whether this interface could be grown. Other faces, endings or oxygen contents can give very different values."], "caution": "Some of these results are doubtful; see the notes after them.", "substrate": {"formula": "MgO", "space_group": "Fm-3m", "lattice_lengths_A": [4.185, 4.185, 4.185], "face": "(100)", "cells_in_the_ending": 1, "outer_planes_before_relaxing": "MgO, MgO at 2.1 Å", "on_the_relaxed_bare_face": "each element's outermost atom lies at a depth of 0.0 Å for O and 0.0 Å for Mg", "hse06_gap_eV": 6.69, "r2scan_rvv10_gap_without_spin_orbit_coupling_eV": 5.79, "spin_orbit_coupling_included": false, "bare_ionisation_energy_eV": 6.28, "bare_electron_affinity_eV": -0.41}, "film": {"formula": "YZn", "space_group": "Pm-3m", "lattice_lengths_A": [3.553, 3.553, 3.553], "face": "(110)", "cells_in_the_ending": 1, "outer_planes_before_relaxing": "YZn, YZn at 2.5 Å", "on_the_relaxed_bare_face": "each element's outermost atom lies at a depth of 0.0 Å for Y and 0.1 Å for Zn", "note": "The lattice lengths are the unstrained crystal's, and the bare levels the strained film's.", "bare_work_function_eV": 3.69}, "fit": "3 cells of YZn(110) on 6 of MgO(100), with [1-11] along [011], in 52.5 Å² and 138 atoms; the film is strained by +2.0% and −3.8% in the plane and +0.6% along its normal", "values": {"electron_barrier_eV": 2.16, "hole_barrier_eV": 4.54, "work_of_separation_J_per_m2": 0.83, "shortest_distance_across_A": 2.41, "interface_dipole_eV": 1.95}, "standard_errors": {}, "definitions": {"electron_barrier_eV": "The substrate's conduction edge less the Fermi level.", "hole_barrier_eV": "The Fermi level less the substrate's valence edge.", "work_of_separation_J_per_m2": "The energy to part the interface into two relaxed slabs, with the film still strained.", "shortest_distance_across_A": "The shortest distance between an atom of the substrate and one of the film.", "interface_dipole_eV": "How far joining raises the film's levels against the substrate's, from where a common vacuum level puts them."}, "search": ["the learned potential PET-MAD, with D3's dispersion, relaxed 32 placings, and has a work of separation of 0.98 J/m² for this one", "MgO ends, before relaxing and in one cell of its face, in MgO, MgO at 2.1 Å", "YZn ends, before relaxing and in one cell of its face, in YZn, YZn at 2.5 Å"], "other_endings": [], "bonding": "shortest distance across 2.41 Å (Y–O, the film's atom first); contacts within 1.17 times their covalent radii and 0.7 Å of both atoms' shortest: Y–O 5.7 per nm² at 2.41–2.55 Å, Y–Mg 7.6 per nm² at 3.20 Å", "structure": {"cell_A": [[5.918, 0.0, 0.0], [0.0, 8.877, 0.0], [0.0, 0.0, 43.2]], "symbols": "Mg O Mg O Mg O Mg O Mg O Mg O Mg O Mg O Mg O Mg O Mg O Mg O Mg O Mg O Mg O Mg O Mg O Mg O Mg O Mg O Mg O Mg O Mg O Mg O Mg O Mg O Mg O Mg O Mg O Mg O Mg O Mg O Mg O Mg O Mg O Mg O Mg O Mg O Mg O Mg O Mg O Mg O Mg O Mg O Mg O Mg O Mg O Mg O Mg O Mg O Mg O Mg O Mg O Mg O Y Zn Y Zn Y Zn Y Zn Y Zn Y Zn Y Zn Y Zn Y Zn Y Zn Y Zn Y Zn Y Zn Y Zn Y Zn", "substrate_atoms": 108, "positions_from_the_learned_potential_A": [[5.92, 8.88, 6.86], [1.48, 1.48, 6.84], [1.48, 1.48, 8.95], [5.92, 8.88, 8.97], [2.96, 2.96, 11.04], [1.48, 1.48, 11.06], [1.48, 1.48, 13.14], [0.0, 2.96, 13.14], [0.0, 0.0, 15.23], [1.48, 1.48, 15.23], [1.48, 1.48, 17.33], [2.96, 0.0, 17.33], [0.0, 8.87, 19.42], [1.48, 1.48, 19.41], [1.48, 1.48, 21.49], [0.01, 0.0, 21.52], [0.07, 8.85, 23.74], [1.48, 1.48, 23.48], [5.92, 2.96, 6.86], [1.48, 4.44, 6.84], [1.48, 4.44, 8.95], [5.92, 2.96, 8.97], [2.96, 5.92, 11.04], [1.48, 4.44, 11.06], [1.48, 4.44, 13.14], [0.0, 5.92, 13.14], [0.0, 2.96, 15.23], [1.48, 4.44, 15.23], [1.48, 4.44, 17.33], [2.96, 2.96, 17.33], [5.92, 2.96, 19.42], [1.48, 4.44, 19.42], [1.47, 4.44, 21.53], [5.9, 2.95, 21.49], [5.9, 2.93, 23.58], [1.39, 4.43, 23.73], [5.92, 5.92, 6.86], [1.48, 7.4, 6.84], [1.48, 7.4, 8.95], [5.92, 5.92, 8.97], [2.96, 8.88, 11.04], [1.48, 7.4, 11.06], [1.48, 7.4, 13.14], [0.0, 8.88, 13.14], [0.0, 5.92, 15.23], [1.48, 7.4, 15.23], [1.48, 7.4, 17.33], [2.96, 5.92, 17.33], [0.0, 5.92, 19.43], [1.48, 7.4, 19.42], [1.49, 7.4, 21.53], [0.02, 5.92, 21.52], [5.87, 5.95, 23.66], [1.58, 7.4, 23.72], [2.96, 8.88, 6.86], [4.44, 1.48, 6.84], [4.44, 1.48, 8.95], [2.96, 8.88, 8.97], [5.92, 2.96, 11.04], [4.44, 1.48, 11.06], [4.44, 1.48, 13.14], [2.96, 2.96, 13.14], [2.96, 0.0, 15.23], [4.44, 1.48, 15.23], [4.44, 1.48, 17.33], [5.92, 8.88, 17.33], [2.96, 8.87, 19.42], [4.44, 1.48, 19.41], [4.44, 1.48, 21.49], [2.98, 0.01, 21.49], [2.98, 0.03, 23.58], [4.44, 1.48, 23.84], [2.96, 2.96, 6.86], [4.44, 4.44, 6.84], [4.44, 4.44, 8.95], [2.96, 2.96, 8.97], [5.92, 5.92, 11.04], [4.44, 4.44, 11.06], [4.44, 4.44, 13.14], [2.96, 5.92, 13.14], [2.96, 2.96, 15.23], [4.44, 4.44, 15.23], [4.44, 4.44, 17.33], [5.92, 2.96, 17.33], [2.96, 2.96, 19.42], [4.44, 4.44, 19.41], [4.43, 4.43, 21.51], [2.96, 2.96, 21.52], [2.9, 2.98, 23.74], [4.44, 4.41, 23.54], [2.96, 5.92, 6.86], [4.44, 7.4, 6.84], [4.44, 7.4, 8.95], [2.96, 5.92, 8.97], [5.92, 8.88, 11.04], [4.44, 7.4, 11.06], [4.44, 7.4, 13.14], [2.96, 8.88, 13.14], [2.96, 5.92, 15.23], [4.44, 7.4, 15.23], [4.44, 7.4, 17.33], [5.92, 5.92, 17.33], [2.96, 5.92, 19.43], [4.44, 7.39, 19.41], [4.45, 7.4, 21.51], [2.94, 5.91, 21.52], [3.01, 5.88, 23.65], [4.45, 7.42, 23.54], [2.47, 7.39, 36.36], [5.43, 7.39, 36.22], [4.44, 5.91, 33.79], [3.46, 8.87, 33.9], [2.47, 7.39, 31.3], [5.42, 7.39, 31.3], [4.44, 5.91, 28.84], [3.38, 8.82, 28.74], [2.11, 7.43, 26.28], [5.14, 7.15, 26.34], [4.45, 1.47, 36.36], [1.49, 1.47, 36.22], [0.5, 8.87, 33.79], [5.43, 2.96, 33.9], [4.44, 1.48, 31.3], [1.48, 1.48, 31.3], [0.42, 0.02, 28.78], [5.49, 3.02, 28.74], [4.45, 1.48, 26.24], [1.49, 1.48, 26.27], [0.5, 4.43, 36.36], [3.46, 4.43, 36.22], [2.47, 2.95, 33.79], [1.48, 5.92, 33.9], [0.49, 4.44, 31.3], [3.45, 4.44, 31.3], [2.53, 2.92, 28.78], [1.48, 5.92, 28.83], [0.86, 4.4, 26.27], [3.75, 4.67, 26.34]], "relaxed_positions_A": [[5.92, 8.88, 6.86], [1.48, 1.48, 6.84], [1.48, 1.48, 8.95], [5.92, 8.88, 8.97], [2.96, 2.96, 11.04], [1.48, 1.48, 11.06], [1.48, 1.48, 13.14], [0.0, 2.96, 13.14], [0.0, 0.0, 15.23], [1.48, 1.48, 15.23], [1.48, 1.48, 17.33], [2.96, 0.0, 17.33], [0.0, 8.87, 19.43], [1.48, 1.48, 19.42], [1.48, 1.48, 21.5], [0.0, -0.0, 21.54], [0.05, 8.86, 23.73], [1.48, 1.48, 23.49], [5.92, 2.96, 6.86], [1.48, 4.44, 6.84], [1.48, 4.44, 8.95], [5.92, 2.96, 8.97], [2.96, 5.92, 11.04], [1.48, 4.44, 11.06], [1.48, 4.44, 13.14], [0.0, 5.92, 13.14], [0.0, 2.96, 15.23], [1.48, 4.44, 15.23], [1.48, 4.44, 17.33], [2.96, 2.96, 17.33], [5.92, 2.96, 19.42], [1.48, 4.44, 19.43], [1.47, 4.44, 21.53], [5.9, 2.95, 21.51], [5.91, 2.92, 23.58], [1.39, 4.45, 23.8], [5.92, 5.92, 6.86], [1.48, 7.4, 6.84], [1.48, 7.4, 8.95], [5.92, 5.92, 8.97], [2.96, 8.88, 11.04], [1.48, 7.4, 11.06], [1.48, 7.4, 13.14], [0.0, 8.88, 13.14], [0.0, 5.92, 15.23], [1.48, 7.4, 15.23], [1.48, 7.4, 17.33], [2.96, 5.92, 17.33], [0.0, 5.92, 19.43], [1.48, 7.4, 19.43], [1.49, 7.4, 21.53], [0.02, 5.92, 21.54], [5.85, 5.96, 23.65], [1.57, 7.39, 23.8], [2.96, 8.88, 6.86], [4.44, 1.48, 6.84], [4.44, 1.48, 8.95], [2.96, 8.88, 8.97], [5.92, 2.96, 11.04], [4.44, 1.48, 11.06], [4.44, 1.48, 13.14], [2.96, 2.96, 13.14], [2.96, 0.0, 15.23], [4.44, 1.48, 15.23], [4.44, 1.48, 17.33], [5.92, 8.88, 17.33], [2.96, 8.88, 19.42], [4.44, 1.48, 19.42], [4.44, 1.48, 21.51], [2.97, 0.0, 21.51], [2.97, 0.03, 23.58], [4.44, 1.48, 23.87], [2.96, 2.96, 6.86], [4.44, 4.44, 6.84], [4.44, 4.44, 8.95], [2.96, 2.96, 8.97], [5.92, 5.92, 11.04], [4.44, 4.44, 11.06], [4.44, 4.44, 13.14], [2.96, 5.92, 13.14], [2.96, 2.96, 15.23], [4.44, 4.44, 15.23], [4.44, 4.44, 17.33], [5.92, 2.96, 17.33], [2.96, 2.96, 19.43], [4.44, 4.44, 19.43], [4.43, 4.43, 21.52], [2.96, 2.96, 21.54], [2.91, 2.98, 23.73], [4.44, 4.41, 23.55], [2.96, 5.92, 6.86], [4.44, 7.4, 6.84], [4.44, 7.4, 8.95], [2.96, 5.92, 8.97], [5.92, 8.88, 11.04], [4.44, 7.4, 11.06], [4.44, 7.4, 13.14], [2.96, 8.88, 13.14], [2.96, 5.92, 15.23], [4.44, 7.4, 15.23], [4.44, 7.4, 17.33], [5.92, 5.92, 17.33], [2.96, 5.92, 19.43], [4.44, 7.39, 19.43], [4.45, 7.4, 21.52], [2.94, 5.91, 21.54], [3.03, 5.88, 23.65], [4.44, 7.42, 23.55], [2.48, 7.39, 36.44], [5.44, 7.39, 36.3], [4.44, 5.91, 33.87], [3.46, 8.88, 33.98], [2.47, 7.4, 31.38], [5.43, 7.4, 31.38], [4.44, 5.92, 28.92], [3.36, 8.82, 28.75], [2.13, 7.43, 26.29], [5.19, 7.26, 26.51], [4.45, 1.47, 36.44], [1.49, 1.47, 36.3], [0.5, 8.87, 33.87], [5.43, 2.96, 33.98], [4.44, 1.48, 31.38], [1.48, 1.48, 31.38], [0.41, 0.01, 28.91], [5.52, 3.02, 28.75], [4.44, 1.48, 26.27], [1.48, 1.48, 26.5], [0.5, 4.43, 36.44], [3.46, 4.43, 36.3], [2.47, 2.95, 33.87], [1.49, 5.92, 33.98], [0.49, 4.44, 31.38], [3.45, 4.44, 31.38], [2.55, 2.94, 28.91], [1.48, 5.92, 28.84], [0.83, 4.4, 26.29], [3.69, 4.58, 26.51]], "largest_force_eV_per_A": 0.057}, "notes_on_the_results": {"warnings": [""]}, "run_times": ["structure search with the learned potential PET-MAD and D3 (138 atoms): 163 s on 16 vCPUs (AMD EPYC).", "r²SCAN+rVV10 potentials and edges of a bulk crystal in our DFT code (2 atoms): 6 s on 16 vCPUs (Intel Xeon).", "HSE06 band edges of a bulk crystal in our DFT code (2 atoms): 4 s on 16 vCPUs (AMD EPYC).", "r²SCAN+rVV10 relaxation of a slab in our DFT code (138 atoms): 858 s on 16 vCPUs (Intel Xeon).", "r²SCAN+rVV10 single point of a slab in our DFT code (138 atoms): 1,673 s on 16 vCPUs (Intel Xeon).", "r²SCAN+rVV10 relaxation of a slab in our DFT code, 2 runs (30 to 108 atoms): 17 to 67 s each on 16 vCPUs (AMD EPYC, Intel Xeon).", "r²SCAN+rVV10 single point of a slab in our DFT code, 2 runs (30 to 108 atoms): 51 to 60 s each on 16 vCPUs (Intel Xeon).", "r²SCAN+rVV10 single point of a slab in our DFT code, 2 runs (138 atoms): 518 to 713 s each on 16 vCPUs (Intel Xeon).", "r²SCAN+rVV10 single point of a slab in our DFT code, 2 runs (30 to 108 atoms): 43 to 126 s each on 8 vCPUs (Intel Xeon).", "potentials and band edges of a bulk crystal in our DFT code, in r²SCAN+rVV10 (2 atoms): 6 s on 16 vCPUs (AMD EPYC).", "r²SCAN+rVV10 relaxation of a slab in our DFT code (138 atoms): 291 s on 16 vCPUs (Intel Xeon).", "HSE06 band edges of MgO, at listed points and over the zone, in our DFT code (2 atoms): 10 s on 16 vCPUs (Intel Xeon)."]}